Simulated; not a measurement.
{"formula": "Ti6Al2O", "space_group": "P-3m1", "property": "orbital make-up of the electronic states", "method": {"name": "r²SCAN, with Löwdin's projections of the states", "program": "our DFT code", "known_error": "In our tests on 61 crystals, our DFT code and VASP agreed within 0.05 eV on a centre and 1 point on a share nine times in ten, but another choice of orbitals often changes a share by 10 to 60% of itself, and typically moves a centre by 0.1 eV, or by 0.3 for an early metal's d and 0.7 for a metal's p."}, "notes": ["Our DFT code projects the states on free atoms' orbitals, made orthogonal by Löwdin's method, and our own script averages over energy, so counts and shares are approximate.", "A shell's centre is the mean energy of the middle 80% of its filled states, over all its element's atoms, and its marks are the means around their 10% and 90% points. Its count includes its share of the bonds, so a formally empty shell has one too.", "What a shell has below the lowest energy that is counted, as in the 2s bands of N, O and F, is left out, so its count can be short.", "Energies are from the Fermi level, and states are counted down to −12 eV. A shell may have gaps between its marks, so its centre is a mean and needn't be a level. Weight in a distant band can pull a mark far out, and the centre too.", "Densities of states are of both spins, and are converged to about 5%, except beside narrow peaks and in dips. Those at the Fermi level are averaged over about 0.1 eV, so beside a steep edge they take in its tail.", "The rest of the states lies in shells that aren't named, such as most elements' outer s, or in no orbital, as between the atoms. Most metals' empty p shells aren't projected on, so their neighbours' counts and shares take in part of that weight."], "caution": "The crystal's structure or ground state is in some doubt; see the notes after the results.", "values": {"filled_shells": {"Ti 3d": {"electrons_per_atom": 2.9, "centre_eV": -1.33, "lower_mark_eV": -4.5, "upper_mark_eV": -0.2}, "Al 3p": {"electrons_per_atom": 2.6, "centre_eV": -2.39, "lower_mark_eV": -4.2, "upper_mark_eV": -1.1}, "O 2p": {"electrons_per_atom": 4.9, "centre_eV": -7.46, "lower_mark_eV": -7.8, "upper_mark_eV": -5.8}}, "states_at_the_fermi_level_per_eV_per_atom": 0.68, "mean_states_per_eV_per_atom_in_ranges_from_the_fermi_level": {"−1.5 to 0 eV": 0.87, "−0.3 to 0 eV": 1.12, "0 to 0.3 eV": 0.72, "0 to 1.5 eV": 0.83}, "shares_at_the_fermi_level_percent": {"Ti 3d": 88, "Al 3p": 4, "O 2p": 1, "the rest": 7}, "states_at_the_fermi_level_per_eV_per_atom_of_its_element": {"Ti 3d": 0.89, "Al 3p": 0.12, "O 2p": 0.055}}, "structure": {"cell": {"a": 5.777, "c": 4.671}, "sites": [["Ti", "6i", 0.1696, 0.8304, 0.2627], ["Al", "2d", "1/3", "2/3", 0.7553], ["O", "1a", 0, 0, 0]], "relaxed_in": "r²SCAN", "starting_structure": "a guess, made by putting other elements into another crystal's structure, and relaxing or resizing it with learned potentials"}, "ground_state": {"method": "r²SCAN", "program": "our DFT code", "energy_above_hull_meV_per_atom": 0, "magnetic_order": "none"}, "notes_on_the_results": {"notes": ["Within 1.5 eV of the Fermi level the density of states, per eV and atom and averaged over about 0.1 eV, is highest (1.24) at +0.65 eV. It stays above half of that from +0.48 to +0.83 eV. Within 1.5 eV of the Fermi level it is lowest (0.41) at −1.20 eV.", "The remaining notes are on the crystal's structure and ground state.", "Learned potentials relaxed some other structures of this formula and put them higher, and DFT didn't calculate them, so one may still be lower."]}, "run_times": {"this_property": ["Our DFT code, r²SCAN single point with density of states (9 atoms, 392 k-points, 2,366-point k-mesh for the density of states): 10 s on 16 vCPUs (AMD EPYC)."]}}